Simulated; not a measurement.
{"property": "wetting of a surface by a metal: the energies of its first pseudomorphic layers", "metal": "Rh", "substrate": "W(100)", "series": ["Whole layers on W(100), by the metal", "Whole layers of Rh, by the substrate"], "slab": "The slab was cut from the bulk crystal, and its lowest 2 atoms are held. Its cell has 10 atoms.", "method": "Plane-wave PAW DFT, with a dipole correction, a 15×15 k-mesh and 0.15 eV of Gaussian smearing, from which the energies are extrapolated to none. r²SCAN+rVV10 (cutoff 450 eV) chose the structures. PBEsol (420 eV), rev-vdW-DF2 (420 eV) and RPBE (420 eV) relaxed those again wherever they give a value, with no wider search. Each of these has its own lattice constant. In the DFT code each final energy had a search for lower electronic states with collinear spins, which doesn't try every magnetic order. There is no spin–orbit, zero-point or thermal term, and no vibrations were calculated. The free atom is in each method's lowest state, which needn't be the real atom's.", "search": "Each layer has one atom in the face's smallest cell. It was relaxed from each deep hollow of the best stack so far. Each method then relaxed the best again from a shifted start with no symmetry, while the other places may be saddles. The buried layer began as the first, with its atom and the substrate's top one swapped. The face's smallest cell allows nothing with a longer period, such as a slightly denser or looser layer, a dislocation, a ripple, or an alloy or antiferromagnetic order within a layer, any of which could lie lower. The clean face is unreconstructed too, which favours wetting where the real one reconstructs.", "definitions": "A layer's energy is the best stack's with it less the best without it, for each atom, over the unstrained bulk metal. If the first is negative, a whole layer is lower than large islands on this bare surface, so the metal wets it in equilibrium. If it's positive, this pseudomorphic layer alone doesn't wet.", "known_errors": "This method missed our own mark against measurements. In r²SCAN+rVV10 the first layer's sign gave the observed growth in 29 of 35 pairs, and wrongly said 'wets' in 1 and 'does not wet' in 5, while guessing that metals alone are wetted gets 29. Most of the latter misses are cobalt's. Real growth needn't be in equilibrium, and no nitride or carbide was among those pairs. On twelve of their own faces, metals' layers, which should be zero, were within 0.04 eV of it (about 1% of their cohesive energies). The smallest cell can hold a layer that isn't stable. Growing a stack layer by layer can miss a lower one. ", "doubts": ["Some of these results are doubtful; see the notes after them."], "layers'_energies_over_the_bulk_metal_eV": {"layer 1": {"r²SCAN+rVV10": -1.33, "PBEsol": -1.22, "rev-vdW-DF2": -1.2, "RPBE": -1.3}, "layer 2": {"r²SCAN+rVV10": 0.35, "PBEsol": 0.39, "rev-vdW-DF2": 0.35, "RPBE": 0.31}, "layer 3": {"r²SCAN+rVV10": 0.26, "PBEsol": 0.3, "rev-vdW-DF2": 0.28, "RPBE": 0.25}}, "agreement_on_the_sign": {"layer 1": "all 4 methods agree", "layer 2": "all 4 methods agree", "layer 3": "all 4 methods agree"}, "first_layer's_change_of_the_surface_energy_J_per_m2": {"r²SCAN+rVV10": -2.13, "PBEsol": -1.96, "rev-vdW-DF2": -1.91, "RPBE": -2.04}, "first_layer's_binding_against_free_atoms_eV": {"r²SCAN+rVV10": 7.12, "PBEsol": 7.89, "rev-vdW-DF2": 7.31, "RPBE": 6.29}, "first_layer_buried_under_the_substrate's_top_layer_over_lying_on_it_eV": {"r²SCAN+rVV10": 1.88, "PBEsol": 1.71, "rev-vdW-DF2": 1.69, "RPBE": 1.79}, "free_atom's_unpaired_electrons": {"r²SCAN+rVV10": 3.0, "PBEsol": 3.0, "rev-vdW-DF2": 3.0, "RPBE": 3.0}, "bulk_metal_cohesive_energy_eV": {"r²SCAN+rVV10": 5.79, "PBEsol": 6.68, "rev-vdW-DF2": 6.11, "RPBE": 4.99}, "in_r²SCAN+rVV10": {"surface_cell_ang": [[3.162, 0.0], [0.0, 3.162]], "bulk_metal": "fcc, with a = 3.788 Å", "principal_strains_of_the_layers_percent": {"against its own fcc (100)": [18.0, 18.0], "against bcc (100) at the same volume per atom": [5.2, 5.2]}, "clean_slab": {"work_function_eV": 4.2}, "with 1 layer": {"neighbours_beneath_from_the_first_layer_up": ["4 W at 2.57 Å and 1 W at 2.87 Å, and straight above W at a depth of 2.87 Å"], "bader_charges_from_the_first_layer_up_e": [-0.68], "Hirshfeld_moments_from_the_first_layer_up_muB": [0.16], "top_layer's_d_band_centre_within_-10_to_8_eV_of_the_Fermi_level_eV": -2.25, "work_function_eV": 4.99, "atoms_ang": ["W 0.000 0.000 2.000", "W 1.581 1.581 3.581", "W 0.000 0.000 5.148", "W 1.581 1.581 6.739", "W 0.000 0.000 8.301", "W 1.581 1.581 9.896", "W 0.000 0.000 11.455", "W 1.581 1.581 13.061", "W 0.000 0.000 14.626", "W 1.581 1.581 16.216", "Rh 3.162 3.162 17.493"]}, "with 2 layers": {"neighbours_beneath_from_the_first_layer_up": ["4 W at 2.55 Å and 1 W at 2.86 Å, and straight above W at a depth of 2.86 Å", "1 W at 2.61 Å and 4 Rh at 2.63 Å, and straight above W at a depth of 2.61 Å"], "bader_charges_from_the_first_layer_up_e": [-0.51, -0.21], "Hirshfeld_moments_from_the_first_layer_up_muB": [-0.08, -0.53], "top_layer's_d_band_centre_within_-10_to_8_eV_of_the_Fermi_level_eV": -1.43, "work_function_eV": 4.59, "atoms_ang": ["W 0.000 0.000 2.000", "W 1.581 1.581 3.581", "W 0.000 0.000 5.151", "W 1.581 1.581 6.737", "W 0.000 0.000 8.306", "W 1.581 1.581 9.898", "W 0.000 0.000 11.459", "W 1.581 1.581 13.061", "W 0.000 0.000 14.616", "W 1.581 1.581 16.246", "Rh 3.162 3.162 17.472", "Rh 4.742 4.742 18.859"]}, "with 3 layers": {"neighbours_beneath_from_the_first_layer_up": ["4 W at 2.57 Å and 1 W at 2.88 Å, and straight above W at a depth of 2.88 Å", "4 Rh at 2.69 Å and 1 W at 2.77 Å, and straight above W at a depth of 2.77 Å", "4 Rh at 2.54 Å and 1 Rh at 2.71 Å, and straight above Rh at a depth of 2.71 Å"], "bader_charges_from_the_first_layer_up_e": [-0.52, -0.1, -0.07], "Hirshfeld_moments_from_the_first_layer_up_muB": [0.0, 0.0, 0.0], "top_layer's_d_band_centre_within_-10_to_8_eV_of_the_Fermi_level_eV": -1.72, "work_function_eV": 4.25, "atoms_ang": ["W 0.000 0.000 2.000", "W 1.581 1.581 3.581", "W 0.000 0.000 5.149", "W 1.581 1.581 6.737", "W 0.000 0.000 8.305", "W 1.581 1.581 9.896", "W 0.000 0.000 11.461", "W 1.581 1.581 13.057", "W 0.000 0.000 14.629", "W 1.581 1.581 16.233", "Rh 3.162 3.162 17.507", "Rh 4.742 4.742 19.003", "Rh 6.323 6.323 20.219"]}, "with the buried layer": {"top_atoms_ang": ["W 1.581 1.581 13.063", "W 0.000 0.000 14.590", "Rh 1.581 1.581 16.186", "W 3.162 3.162 17.288"]}}, "notes_on_the_results": {"doubts": ["The clean slab is magnetic in r²SCAN+rVV10, which may be an artefact, and the energies there include whatever of that magnetism the metal quenches."]}, "run_times": ["r²SCAN+rVV10 relaxation of a bulk metal in the DFT code, 2 runs (1 atoms): 9 s each on 8 vCPUs (AMD EPYC).", "r²SCAN+rVV10 relaxation of a clean slab (10 atoms): 188 s on 16 vCPUs (AMD EPYC).", "r²SCAN+rVV10 relaxation of whole layers, with the search for lower states, in the DFT code, 4 runs (11 to 13 atoms): 192 to 289 s each on 8 vCPUs (AMD EPYC).", "r²SCAN+rVV10 relaxation of whole layers from a shifted start, with no symmetry, in the DFT code, 8 runs (11 to 13 atoms): 151 to 530 s each on 8 vCPUs (AMD EPYC, Intel Xeon).", "PBEsol relaxation of a bulk metal in the DFT code, 2 runs (1 atoms): 8 s each on 8 vCPUs (AMD EPYC).", "PBEsol relaxation of a clean slab (10 atoms): 10 s on 16 vCPUs (AMD EPYC).", "PBEsol relaxation of whole layers, with the search for lower states, in the DFT code, 4 runs (11 to 13 atoms): 69 to 127 s each on 8 vCPUs (AMD EPYC).", "PBEsol relaxation of whole layers from a shifted start, with no symmetry, in the DFT code, 4 runs (11 to 13 atoms): 42 to 67 s each on 8 vCPUs (AMD EPYC).", "rev-vdW-DF2 relaxation of a bulk metal in the DFT code, 2 runs (1 atoms): 8 to 12 s each on 8 vCPUs (AMD EPYC).", "rev-vdW-DF2 relaxation of a clean slab (10 atoms): 11 s on 16 vCPUs (AMD EPYC).", "rev-vdW-DF2 relaxation of whole layers, with the search for lower states, in the DFT code, 4 runs (11 to 13 atoms): 90 to 170 s each on 8 vCPUs (AMD EPYC).", "rev-vdW-DF2 relaxation of whole layers from a shifted start, with no symmetry, in the DFT code, 4 runs (11 to 13 atoms): 43 to 97 s each on 8 vCPUs (AMD EPYC).", "RPBE relaxation of a bulk metal in the DFT code, 2 runs (1 atoms): 7 to 8 s each on 8 vCPUs (AMD EPYC).", "RPBE relaxation of a clean slab (10 atoms): 12 s on 16 vCPUs (AMD EPYC).", "RPBE relaxation of whole layers, with the search for lower states, in the DFT code, 4 runs (11 to 13 atoms): 115 to 138 s each on 8 vCPUs (AMD EPYC).", "RPBE relaxation of whole layers from a shifted start, with no symmetry, in the DFT code, 4 runs (11 to 13 atoms): 42 to 68 s each on 8 vCPUs (AMD EPYC).", "r²SCAN+rVV10 single point of a clean slab, with the search for lower states, in the DFT code (10 atoms): 193 s on 16 vCPUs (AMD EPYC).", "r²SCAN+rVV10 states of a free atom in the DFT code (1 atoms): 35 s on 8 vCPUs (AMD EPYC).", "PBEsol single point of a clean slab, with the search for lower states, in the DFT code (10 atoms): 49 s on 16 vCPUs (AMD EPYC).", "PBEsol states of a free atom in the DFT code (1 atoms): 15 s on 8 vCPUs (AMD EPYC).", "rev-vdW-DF2 single point of a clean slab, with the search for lower states, in the DFT code (10 atoms): 43 s on 16 vCPUs (AMD EPYC).", "rev-vdW-DF2 states of a free atom in the DFT code (1 atoms): 26 s on 8 vCPUs (AMD EPYC).", "RPBE single point of a clean slab, with the search for lower states, in the DFT code (10 atoms): 49 s on 16 vCPUs (AMD EPYC).", "RPBE states of a free atom in the DFT code (1 atoms): 13 s on 8 vCPUs (AMD EPYC)."]}